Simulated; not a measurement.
{"formula": "La2Pd9Al", "space_group": "Cmmm", "property": "Bader charges", "method": {"name": "r²SCAN, with Bader's analysis of the density", "program": "our DFT code", "known_error": "In our tests on over 100 crystals, our DFT code's and VASP's mean charges of an element differed by 0.01 e in the median, and by about 0.3 e at most, in perchlorates, where our DFT code's match a calculation with all the electrons."}, "notes": ["Sites are numbered by element in the order of the structure's list, and are given only where an element's atoms differ by 0.05 e or more.", "A Bader charge is not an oxidation state: in a salt it's usually smaller, and in an alloy it also counts how the atoms share the space.", "Our own script averages the atoms' charges, and gives any maximum of the density on a bond between two like atoms of a non-metal or metalloid to those atoms.", "Electrons between the atoms, as in an electride, count as an atom's unless the density has a maximum there."], "structure": {"cell": {"a": 5.492, "b": 8.964, "c": 8.94}, "sites": [["La", "4k", 0, 0, 0.2336], ["Pd", "2b", 0.5, 0, 0], ["Pd", "4e", 0.25, 0.25, 0], ["Pd", "4f", 0.25, 0.25, 0.5], ["Pd", "8n", 0, 0.3401, 0.2556], ["Al", "2c", 0.5, 0, 0.5]], "relaxed_in": "r²SCAN", "starting_structure": "a guess, made by putting other elements into another crystal's structure, and relaxing or resizing it with learned potentials"}, "values": {"mean_charges_e": {"La": 1.68, "Pd": -0.56, "Al": 1.69}, "charges_of_unlike_sites_e": {"Pd1": -0.35, "Pd2": -0.42, "Pd3": -0.73, "Pd4": -0.6}, "mean_basin_volumes_Å3": {"La": 20.9, "Pd": 18.9, "Al": 8.4}}, "ground_state": {"method": "r²SCAN", "program": "our DFT code", "energy_above_hull_meV_per_atom": 20, "magnetic_order": "none"}, "run_times": {"this_property": ["Our DFT code, r²SCAN single point with Bader charges (12 atoms, 384 k-points): 51 s on 4 vCPUs (AMD EPYC)."]}}